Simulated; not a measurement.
{"property": "energy of slip along a plane", "host": "InAs", "host_structure": "zinc-blende", "slip": "slip by 1/6[1 1 -2] on (1 1 1), in the glide set", "condition": "2×10²⁰ free holes per cm³", "series": ["The slip by 1/6[1 1 -2] on (1 1 1), in the glide set in zinc-blende InAs, by free carriers"], "definition": "It's the generalised stacking-fault energy: the excess over the perfect crystal, for each unit of area, as the crystal above a plane slips on that below. Its highest value is the unstable fault energy, and isn't a dislocation's Peierls barrier. On the straight path the atoms and the cell relax only along the normal. No atom relaxes along the vector, and the plane keeps its smallest cell, so a lower route may exist. The carriers have a uniform background of opposite charge in place of dopants, in the neutral crystal's lattice. The smearing weakens their binding, and a deep level can draw only on the carriers of this short cell.", "method": "r²SCAN, with plane waves and PAW, in a leaning periodic cell of 12 atoms with no vacuum, and one slip plane in its 21 Å. The learned potential PET-MAD mapped 99 shifts, up to 0.9 Å to either side of the straight path, in the unstrained neutral crystal. It found no route over 4% lower, and r²SCAN's top fell by under 2% when it was shaken and freed sideways. The plane waves faded out smoothly about a cutoff of 390 eV, with Gaussian smearing of 0.1 eV, and energies are taken to zero width. It was relaxed on 9×9×1 k-points, and its energy is on 19×19×2. The DFT code's search for lower electronic states ran on each final structure, and included magnetic ones. HSE06, PBEsol and LDA repeated the highest points and the end as single points on r²SCAN's structures, at 300, 300 and 300 eV. The structures were scaled by 0.996 for PBEsol and 0.986 for LDA, which brings the pure host to that functional's own volume. HSE06 took the coarser mesh, and its energies add r²SCAN's change from that to the finer one. There is no spin–orbit coupling, and no vibration or temperature. Neighbours are listed out to 3.23 Å, or to 1.22 times the nearest one's distance if that is more.", "known_errors": "The energy of slip hasn't been checked against measurements. Cells half as long again moved six curves' tops by 0.3% on average. A search on a wider grid, with about four times the points, found no lower unbroken path for any of 20 curves drawn at random. The effect of strain or of carriers hasn't been checked against measurements.", "doubts": ["Some of these results are doubtful; see the notes after them."], "geometry_r2SCAN": {"vector_in_the_printed_cells_ang": [2.16, 1.247, 0.0], "its_length_ang": 2.494, "gap_between_the_atomic_planes_ang": 0.882}, "straight_path": {"highest_energy_mJ_per_m2": {"r2SCAN": 986, "HSE06": 990, "PBEsol": 979, "LDA": 1041}, "agreement": "The methods agree on the sign. They span 62, or 6% of their mean size.", "its_share_of_the_vector": 0.5, "steepest_slope_r2SCAN_GPa": 12.61, "curve_r2SCAN": {"share_of_the_vector": [0.1, 0.2, 0.3, 0.4, 0.5, 0.6, 0.7, 0.8, 0.9, 1.0], "energy_mJ_per_m2": [163, 467, 744, 923, 986, 931, 760, 488, 188, 28.7], "restoring_stress_GPa": [11.04, 12.46, 9.42, 4.9, 0.18, -4.58, -9.17, -12.25, -10.85, 0.0], "expansion_along_the_normal_ang": [0.05, 0.14, 0.23, 0.28, 0.3, 0.28, 0.23, 0.15, 0.07, 0.02], "shortest_distance_across_the_plane_ang": ["As–In 2.56", "As–In 2.52", "As–In 2.51", "As–In 2.50", "As–In 2.50", "As–In 2.50", "As–In 2.51", "As–In 2.52", "As–In 2.56", "As–In 2.65"]}, "at_the_highest_point_r2SCAN": {"on_the_coarser_mesh_mJ_per_m2": 987, "nearest_inequivalent_atoms": [{"element": "As", "height_ang": -4.12, "neighbours_ang": "4 In at 2.643", "bader_charge_e": -0.82}, {"element": "In", "height_ang": -3.25, "neighbours_ang": "1 As at 2.618, 3 As at 2.643", "bader_charge_e": 0.88}, {"element": "As", "height_ang": -0.63, "neighbours_ang": "2 In at 2.501, 1 In at 2.618", "bader_charge_e": -0.85}, {"element": "In", "height_ang": 0.63, "neighbours_ang": "2 As at 2.501, 1 As at 2.614", "bader_charge_e": 0.82}, {"element": "As", "height_ang": 3.24, "neighbours_ang": "1 In at 2.614, 3 In at 2.647", "bader_charge_e": -0.83}, {"element": "In", "height_ang": 4.13, "neighbours_ang": "1 As at 2.634, 3 As at 2.647", "bader_charge_e": 0.85}], "cell_ang": [[4.32, 0.0, 0.0], [2.16, 3.741, 0.0], [1.08, 0.624, 21.462]], "atoms_ang": ["In 2.160 1.247 0.376", "As 2.160 1.247 3.015", "In 4.320 2.494 3.898", "As 4.320 2.494 6.541", "In 6.480 3.741 7.416", "As 6.480 3.741 10.034", "In 3.240 1.871 11.295", "As 3.240 1.871 13.909", "In 5.400 3.118 14.796", "As 5.400 3.118 17.430", "In 1.080 0.624 18.318", "As 1.080 0.624 20.954"]}}, "energy_at_the_straight_path's_end_mJ_per_m2": {"r2SCAN": 28.7, "HSE06": 25.8, "PBEsol": 30.8, "LDA": 34.2}, "perfect_crystal_r2SCAN": {"space_group": "F-43m (216)", "unstrained_cell_to_which_the_indices_refer": {"a_ang": 6.109, "b_ang": 6.109, "c_ang": 6.109, "alpha": 90.0, "beta": 90.0, "gamma": 90.0}, "bulk_modulus_at_fixed_shape_and_sites_GPa": 57, "unstrained_gap_eV": 0.09, "atoms": [{"element": "In", "neighbours_ang": "4 As at 2.645", "bader_charge_e": 0.85}, {"element": "As", "neighbours_ang": "4 In at 2.645", "bader_charge_e": -0.84}]}, "notes_on_the_results": {"doubts": ["In HSE06 the DFT code warned of gap_may_close. That is a numerical caution on a cell with little or no gap, and not a finding."]}, "run_times": ["r²SCAN relaxation of the perfect crystal, in the DFT code (2 atoms): 10 s on 8 vCPUs (AMD EPYC).", "a search of paths of slip on the learned potential PET-MAD (8 atoms): 16 s on 16 vCPUs (AMD EPYC).", "r²SCAN single points of the perfect crystal, in the DFT code (12 atoms): 170 s on 8 vCPUs (Intel Xeon).", "r²SCAN relaxations and single points along a slip, in the DFT code, 2 runs (12 atoms): 244 to 1,696 s each on 16 vCPUs (AMD EPYC, Intel Xeon Platinum 8488C).", "HSE06 single points on r²SCAN's structures, in the DFT code (12 atoms): 239 s on 16 vCPUs (Intel Xeon 6975P-C).", "PBEsol search for the perfect crystal's volume, in the DFT code (2 atoms): 4 s on 8 vCPUs (AMD EPYC).", "PBEsol single points on r²SCAN's structures, in the DFT code (12 atoms): 95 s on 16 vCPUs (Intel Xeon).", "LDA search for the perfect crystal's volume, in the DFT code (2 atoms): 4 s on 8 vCPUs (AMD EPYC).", "LDA single points on r²SCAN's structures, in the DFT code (12 atoms): 101 s on 16 vCPUs (Intel Xeon 6975P-C)."]}